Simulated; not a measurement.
{"film": "amorphous In–Ga–Zn oxide (In:Ga:Zn = 4:1:1)", "defect": "an added N₂ molecule", "series": "N₂ molecules in amorphous In–Ga–Zn oxide (In:Ga:Zn = 4:1:1), from site to site", "method": "Plane-wave PAW DFT in our DFT code, at the one k-point (¼, ¼, ¼) and at the film's own fixed lattice. r²SCAN found the structures, with the middle of a smooth cutoff at 330 eV in the searches and then at 540 eV. HSE06, DD-PBE0 and HISS are single points at those structures, at 510 eV. DD-PBE0 has 1/ε∞ = 0.257 of exact exchange, by the film's calculated ε∞, and HISS is a double range-separated hybrid. An even number of electrons was relaxed without spin, and then tested for a lower magnetic state in r²SCAN, but not in the hybrids. \"HSE06, relaxed\" is no single point, but has each structure converged again in HSE06. At each charge DFT relaxed starting structures about the site. Where a first round of those gave a form of the wanted sort, with an even number of electrons, a learned potential proposed more. The lowest form of that sort was taken, which needn't be the lowest in the cell. Where hops were searched, it then settled, step by step, into any lower minimum that it reaches with its charge kept, either over less than 0.2 eV or, if that minimum is no hop away, by a way no higher than its lowest hop. The film wasn't annealed about it. Only whole, neutral N₂ was searched. The first starts lay within about 3.5 Å of the chosen O, and were followed wherever they relaxed to. No dispersion correction was added, which would lower a molecule's energy in the film. Its turning and rattling are treated as harmonic vibrations, which is crude in a wide void. A formation energy counts from the free molecule at rest. The edges are from a 2×2×2 mesh through Γ. Electrons that spread over more than a quarter of the atoms are the band's, and give no value. Atoms' charges and spins, lengths and harmonic wavenumbers are r²SCAN's, the last with all but the defect's own atoms held. A free energy adds the ideal gases, those atoms' modes and an O₂'s spin states, less the chosen O's three modes for each O of the film that those atoms include or replace, and no other change in the film's vibrations or edges. To see whether the glass itself had relaxed, each of r²SCAN's forms was undone and relaxed, which can miss a gain. A form one hop away wasn't, and may include one. It's the end of a hop that was recorded, and others may end lower. In, Ga and Zn count as bonded to O, F or N within 2.65, 2.35 and 2.5 Å, and to Cl within 0.35 more. Two anions are bonded within 2.1 Å, or 2.3 with Cl. A metal's count of O leaves out an added O₂. Its bond to O is broken or made if it passes that length by 0.15 Å on both sides. Coordinates are in Å from the middle of the defect's anions, or from the O that has most of a lone hole, as are a form's distances to the chosen site and to other forms. The film's change leaves out any atom that is added or taken out, with its bonds.", "film's_making": "The film is modelled by 7 cubic, periodic and stoichiometric cells of 174 atoms, with no surface and no hydrogen of their own. A learned potential cooled each from a melt, at 10 K/ps from 1,900 to 700 K, at no pressure. 1 more of this film's cells was dropped for beginning to crystallise. r²SCAN relaxed the cells to zero pressure, though a cube keeps a shear stress of about 1 GPa, and aged them: it put a vacancy (neutral, and +2) or a proton at each O, or a hydride beside each metal atom, relaxed, undid that and relaxed again, and kept any form that was over 0.04 eV lower with no O–O or metal–metal bond. A wider search can still find lower ones. A sputtered or ALD film isn't made so, and its structure may differ.", "known_errors": "At 30 sites of ten such defects in three compositions, r²SCAN's search was repeated with up to twice the starts and other random shakes. Of their 55 forms, 51 kept their energy within 0.05 eV. The other four differed by 0.3 to 0.5 eV (20 to 35% of r²SCAN's mean gap), two each way, so a search can miss a lower form. In cells four times as large, relaxed again in r²SCAN at the lower cutoff and with no new search, 55 formation energies moved by 0.13 eV, and 39 levels by 0.12 (root mean squares; both about 9% of that gap). Those of charged added O, of two holes and of two trapped electrons moved by up to 0.5. At the same structures, 16 r²SCAN levels differed in VASP by 0.04 eV, and 47 formation energies by 0.08 (root mean squares; 3 and 6% of that gap).", "lab_check": "No energy or level of this defect in an amorphous film was compared with a measurement, so those and their trends with composition are unchecked.", "cell": {"atoms": "In48 Ga12 Zn12 O102", "side_Å": 13.18, "film's_density_g/cm³": 6.37}, "site": "cell 3, site 86, an O that was chosen beside its cell's widest void", "cell's_gap_eV": {"r²SCAN": 1.34, "HSE06": 2.36, "DD-PBE0": 3.12, "HISS": 3.26, "HSE06, relaxed": 2.43}, "charges": [{"charge": "0", "starting_structures": "27", "it_is": "an N₂ molecule", "bonds": ["N–N at 1.095 Å"], "its_anions": [{"atom": "N", "its_metals_(and_how_many_O_each_has)": "none", "Bader_charge_e": -0.03}, {"atom": "N", "its_metals_(and_how_many_O_each_has)": "none", "Bader_charge_e": -0.08}], "from_the_chosen_site_Å": 2.46, "film's_change": {"furthest_move": "Zn by 0.68 Å", "move_over_0.5_Å": "1 Zn", "bonds_broken": "1 Zn–O", "bonds_made": "1 Zn–O"}, "atoms_within_3.5_Å_xyz": "N -0.05 0.34 -0.43; N 0.05 -0.34 0.43; O -1.76 1.95 0.35; O 0.35 1.42 2.34; O 2.35 1.43 -0.37; O -0.15 -2.73 -0.55; O 0.47 -0.76 -2.79; O -2.66 -0.99 0.91; In 2.45 -0.16 -1.99; Zn 1.72 -2.68 0.07; Ga -0.45 -2.25 -2.29; In -1.45 -2.72 1.04; Ga -3.00 0.81 1.08; O 3.16 -1.40 -0.36", "its_own_atoms'_wavenumbers_cm⁻¹": [2373, 314, 256, 200, 185, 125], "formation_energy_eV": {"r²SCAN": 1.08, "HSE06": 1.48, "DD-PBE0": 1.46, "HISS": 1.38, "HSE06, relaxed": 1.47}, "to_add_for_a_free_energy_eV": {"against": "1 bar of N₂", "100 °C": 0.62}}], "note_on_the_runs": "A run of rough relaxations has up to four, with the time of all and the steps of the longest.", "run_times": ["rough r²SCAN relaxations of a search, in our DFT code, 8 runs (174 to 176 atoms): 122 to 1,533 s each on 4 vCPUs (AMD EPYC, Intel Xeon).", "relaxations with a learned potential, and not DFT (176 atoms): 6 s on one shared H100.", "r²SCAN relaxation and single point, in our DFT code, 2 runs (174 to 176 atoms): 209 to 248 s each on 8 vCPUs (AMD EPYC).", "single points in HSE06, DD-PBE0, HISS, with the search for lower states, in our DFT code (176 atoms): 57 s on one H100.", "HSE06 relaxation and single point, in our DFT code (176 atoms): 25 s on one H100.", "r²SCAN force constants by finite differences, in our DFT code, 2 runs (174 to 176 atoms): 194 to 386 s each on 8 vCPUs (AMD EPYC).", "the molecule N₂ in each method, with its modes, in our DFT code (2 atoms): 248 s on 8 vCPUs (Intel Xeon).", "rough r²SCAN relaxations of a search, in our DFT code (174 atoms): 46 s on 8 vCPUs (AMD EPYC).", "single points in HSE06, DD-PBE0, HISS, with the search for lower states, in our DFT code (174 atoms): 44 s on one H200.", "HSE06 relaxation and single point, in our DFT code (174 atoms): 23 s on one H200.", "single points in r²SCAN, HSE06, DD-PBE0, HISS, with the search for lower states, in our DFT code (174 atoms): 149 s on one H200.", "single points in HSE06, with the search for lower states, in our DFT code (174 atoms): 43 s on one H200."]}